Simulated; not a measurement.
{"formula": "RbMnS2", "space_group": "C2/c", "property": "band gap", "method": {"name": "HSE06, without phonons or spin–orbit coupling", "program": "dft", "known_error": "In our tests on 44 magnetic insulators of 3d metals, HSE06 missed the measured gap, mostly an edge of absorption, by 0.7 eV on average, and was usually too wide."}, "notes": ["Whether the gap is direct is judged in the zone of the magnetic cell, which is twice as large as the crystal's primitive cell and folds its bands.", "HSE06 can hold up moments and open a false gap in a compound that is really a metal, as many with one d electron or a mixed valence are.", "The remaining notes are on the crystal's structure and ground state.", "r²SCAN+rVV10 can choose the wrong magnetic order, or give one to a crystal that really has none."], "caution": "The crystal's structure or ground state is in some doubt; see the notes after the results.", "structure": {"cell": {"a": 5.713, "b": 12.886, "c": 11.823, "beta": 103.77}, "sites": [["Rb", "8f", 0.1789, 0.1252, 0.1065], ["Mn", "4e", 0, 0.3752, 0.25], ["Mn", "4e", 0, 0.8754, 0.25], ["S", "8f", 0.1797, 0.2202, 0.6442], ["S", "8f", 0.2154, 0.4707, 0.1442]], "relaxed_in": "r²SCAN+rVV10", "starting_structure": "a guess, made by putting other elements into another crystal's structure, and relaxing or resizing it with learned potentials"}, "values": {"band_gap_eV": 0.86, "gap_type": "indirect", "least_direct_gap_eV": 1.14}, "ground_state": {"method": "r²SCAN+rVV10", "program": "dft", "energy_above_hull_meV_per_atom": 59, "band_gap_eV": 0.19, "magnetic_order": "antiferromagnetic", "kind_of_order_is_decided_in_this_method": false}, "notes_on_the_results": {"notes": ["The remaining notes are on the crystal's structure and ground state.", "The crystal's structure is within 0.1 Å of space group Fddd.", "The crystal's relaxation began in space group Immm with 8 atoms in the primitive cell, and didn't keep that symmetry.", "Another structure of this formula, one built by analogy with a form of RbFeS₂, in space group C2/c, lies 8 meV per atom below the crystal.", "The magnetic order is undecided, since the orders that were compared may have ended in different structures or states.", "Against the structure on which the magnetic orders were first compared, the lowest one's relaxation strains the crystal by up to 9.6% and shifts atoms by up to 0.89 Å.", "Calculated moments can open a gap as narrow as this crystal's in one that is really a metal, as r²SCAN's do in TaSe₂, though a real gap may also be wider."]}, "run_times": {"this_property": ["HSE06 single point with band energies (32 atoms, 8 k-points, bands at 5 k-points, spin-polarised): 2.2 min on 32 vCPUs (Intel Xeon).", "PBEsol+U single point (32 atoms, 4 k-points, spin-polarised): 22 s on 4 vCPUs (Intel Xeon).", "PBEsol+U single point, 3 runs (32 atoms, 4 k-points, spin-polarised): 16 to 29 s each on 16 vCPUs (Intel Xeon), summing to 61 s.", "PBEsol+U search for the lowest filling of the orbitals (32 atoms, 4 k-points, spin-polarised, light settings): 2.0 min on 4 vCPUs (Intel Xeon).", "HSE06 single point with band energies (32 atoms, 8 k-points, bands at 5 k-points, spin-polarised): 29 min on 32 vCPUs (Intel Xeon).", "Together these used 17 vCPU-hours."]}}